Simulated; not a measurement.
{"series": "Adsorption of water and the alcohols, ROH, on hydroxylated MgO(111), with 13.1 bridging OH per nm²", "what_changes": "the group R", "about": "These values are gathered from the members' own records, and the series may have further members that aren't given here. A pair of members is compared in the methods that have both. The methods disagree on it if two put it in opposite orders, each by more than any stated margin, and it's otherwise too close to tell if one is within that margin. Signs are counted likewise. A percentage is null where the mean size is within the margin. Agreement between methods doesn't show that they're right.", "quantities": [{"quantity": "adsorption energy, in eV", "methods_and_checks": ["Plane-wave PAW DFT, with one adsorbate in a periodic slab's cell. A learned potential proposed the poses, r²SCAN+rVV10 relaxed the best, and the other functionals took its lowest structure, which they relaxed again on metals and left as it was elsewhere, so another form may be lower in them. Each value is for the lowest structure found in which the adsorbate stays whole, counted from the clean slab and the free adsorbate, and is negative for binding. A member that reacted in every start, or in effect in its lowest structure, is missing. Reactions weren't searched for and no barrier was calculated, so a member with no remark on a lower product may be only metastable too. Members can also differ in their cell, as each one's coverage shows, and unlike surfaces in their slab's thickness and in how fully they're ended."], "members": [{"member": "H2O", "note": "1.1 per nm²; hydrogen-bonded; its class is unchecked against measurements", "r²SCAN+rVV10": -0.51, "rev-vdW-DF2": -0.47, "RPBE-D3": -0.5, "HSE06-D3": -0.49, "ωB97M-V": -0.45}, {"member": "MeOH", "note": "1.1 per nm²; hydrogen-bonded; its class is unchecked against measurements", "r²SCAN+rVV10": -0.59, "rev-vdW-DF2": -0.53, "RPBE-D3": -0.6, "HSE06-D3": -0.59, "ωB97M-V": -0.53}, {"member": "EtOH", "note": "1.1 per nm²; hydrogen-bonded; its class is unchecked against measurements", "r²SCAN+rVV10": -0.65, "rev-vdW-DF2": -0.58, "RPBE-D3": -0.69, "HSE06-D3": -0.67, "ωB97M-V": -0.61}], "agreement": {"margin": 0.05, "all methods": {"on_each_member's_sign": {"agree": 3, "disagree": 0}, "on_each_pair's_order": {"agree": 2, "disagree": 0, "too_close_to_tell": 1}}, "rev-vdW-DF2 against r²SCAN+rVV10": {"on_each_member's_sign": {"agree": 3, "disagree": 0}, "on_each_pair's_order": {"agree": 2, "disagree": 0, "too_close_to_tell": 1}, "mean_difference": 0.0567, "mean_absolute_difference_as_percent_of_the_mean_size": 9.7, "mean_absolute_difference_in_changes_between_members_as_percent_of_their_mean_size": 21.4}, "RPBE-D3 against r²SCAN+rVV10": {"on_each_member's_sign": {"agree": 3, "disagree": 0}, "on_each_pair's_order": {"agree": 3, "disagree": 0}, "mean_difference": -0.0133, "mean_absolute_difference_as_percent_of_the_mean_size": 3.4, "mean_absolute_difference_in_changes_between_members_as_percent_of_their_mean_size": 35.7}, "HSE06-D3 against r²SCAN+rVV10": {"on_each_member's_sign": {"agree": 3, "disagree": 0}, "on_each_pair's_order": {"agree": 3, "disagree": 0}, "mean_difference": 0.0, "mean_absolute_difference_as_percent_of_the_mean_size": 2.3, "mean_absolute_difference_in_changes_between_members_as_percent_of_their_mean_size": 28.6}, "ωB97M-V against r²SCAN+rVV10": {"on_each_member's_sign": {"agree": 3, "disagree": 0}, "on_each_pair's_order": {"agree": 3, "disagree": 0}, "mean_difference": 0.0533, "mean_absolute_difference_as_percent_of_the_mean_size": 9.1, "mean_absolute_difference_in_changes_between_members_as_percent_of_their_mean_size": 14.3}}}]}